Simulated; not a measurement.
{"material": "amorphous Si₅₃Al₃₉Ti₈ oxide", "family": "silicate, aluminate and oxynitride glasses", "design": {"Al": 39, "Mg": 0, "Sr": 0, "La": 0, "Y": 0, "Sc": 0, "Ta": 0, "Ti": 8, "nitrogen": 0}, "nominal_atomic_percent": {"Si": 18.89, "Al": 13.9, "Ti": 2.85, "O": 64.35}, "method": "One small cell of this glass, which a learned potential quenched from the melt. r²SCAN in the DFT code relaxed the atoms without spin, in a cell whose volume the potential had set, and HSE06 was run on the result. A gap lies between a cell's highest filled and lowest empty levels at Γ, so tail and defect states count. The formation energy is from the elements' crystals and O₂ and N₂ molecules, with no correction. The quench is many orders of magnitude faster than any real melt's, and the glass has no hydrogen or pores, so a deposited film may be denser or lighter. This composition may crystallise or unmix when it is really melted.", "check_against_measurements": "None of these values has been checked against measurements.", "atoms_in_the_cell": {"Al": 10, "O": 51, "Si": 15, "Ti": 3}, "shows_crystalline_order": false, "formation_energy_ev_per_atom": -2.996, "r2scan_gap_ev": 3.428, "hse06_gap_ev": 4.775, "relaxation": {"converged": true, "steps": 6, "energy_change_ev": -0.138, "largest_force_left_ev_per_angstrom": 0.05}, "structure_from_the_learned_potential": {"cubic_cell_side_angstrom": 10.375, "positions_angstrom": {"Al": [[2.101, 6.706, 4.646], [10.294, 9.377, 4.151], [1.371, 5.113, 6.775], [10.215, 7.691, 9.824], [7.64, 0.907, 2.796], [9.08, 2.659, 0.612], [7.96, 5.779, 0.209], [3.222, 3.016, 5.646], [9.779, 1.502, 5.11], [4.436, 10.322, 2.964]], "O": [[8.491, 4.428, 7.667], [6.396, 8.586, 9.949], [9.255, 4.494, 0.633], [0.823, 0.458, 4.902], [3.843, 0.775, 1.556], [10.321, 6.187, 7.084], [3.414, 0.046, 4.342], [8.237, 7.664, 4.117], [4.82, 3.025, 4.997], [3.421, 6.591, 3.61], [9.596, 8.858, 5.925], [1.616, 10.202, 0.368], [5.98, 0.926, 3.587], [8.044, 6.811, 1.591], [0.699, 8.247, 8.463], [3.913, 9.63, 9.81], [8.222, 5.097, 3.585], [2.263, 6.69, 6.434], [3.89, 4.561, 9.584], [0.116, 9.408, 2.435], [2.182, 3.046, 4.193], [6.047, 1.135, 6.314], [2.87, 4.115, 7.025], [6.015, 6.461, 3.298], [9.405, 2.071, 6.665], [8.799, 6.637, 9.201], [1.396, 4.043, 10.319], [2.974, 1.803, 9.581], [8.84, 0.441, 4.024], [2.223, 9.416, 6.553], [10.048, 1.355, 1.199], [0.637, 3.761, 7.854], [6.381, 5.34, 10.098], [4.403, 6.326, 1.221], [4.507, 7.07, 9.1], [0.784, 4.635, 2.4], [7.87, 6.87, 6.692], [8.067, 2.671, 2.235], [7.417, 0.351, 1.161], [9.886, 3.113, 4.113], [9.535, 9.267, 0.046], [7.035, 9.219, 5.89], [2.739, 1.552, 6.41], [1.005, 8.013, 4.537], [0.552, 6.557, 0.522], [9.015, 2.436, 9.278], [5.206, 9.248, 7.663], [1.056, 5.178, 4.914], [7.402, 2.758, 4.689], [7.424, 0.093, 8.321], [4.793, 8.665, 2.588]], "Si": [[3.109, 0.456, 0.17], [6.417, 10.131, 7.07], [4.623, 7.07, 2.666], [2.38, 0.276, 5.53], [4.822, 5.806, 10.108], [8.313, 3.524, 3.621], [0.497, 5.004, 0.846], [0.185, 10.222, 1.081], [0.963, 3.968, 3.83], [4.952, 8.62, 9.141], [8.839, 5.993, 7.645], [9.487, 3.097, 7.888], [7.598, 6.548, 3.101], [8.168, 8.12, 5.682], [5.97, 1.949, 4.94]], "Ti": [[7.691, 9.831, 10.026], [1.001, 8.112, 6.74], [2.561, 3.481, 8.978]]}}, "structure_relaxed_by_dft": {"cubic_cell_side_angstrom": 10.375, "positions_angstrom": {"Al": [[2.137, 6.712, 4.653], [10.355, 9.354, 4.16], [1.354, 5.11, 6.766], [10.236, 7.677, 9.846], [7.62, 0.926, 2.765], [9.045, 2.637, 0.609], [7.974, 5.779, 0.209], [3.212, 2.998, 5.684], [9.757, 1.486, 5.11], [4.4, 10.305, 2.968]], "O": [[8.456, 4.433, 7.676], [6.393, 8.656, 9.972], [9.252, 4.476, 0.627], [0.821, 0.465, 4.909], [3.807, 0.785, 1.576], [10.306, 6.192, 7.04], [3.412, 0.019, 4.373], [8.226, 7.658, 4.122], [4.785, 2.997, 4.972], [3.432, 6.542, 3.594], [9.61, 8.859, 5.913], [1.608, 10.217, 0.358], [5.973, 0.924, 3.57], [8.057, 6.823, 1.586], [0.743, 8.199, 8.501], [3.907, 9.636, 9.825], [8.238, 5.109, 3.56], [2.273, 6.683, 6.447], [3.912, 4.576, 9.581], [0.132, 9.404, 2.438], [2.139, 2.986, 4.256], [6.045, 1.138, 6.31], [2.854, 4.112, 7.038], [6.017, 6.445, 3.275], [9.347, 2.055, 6.663], [8.819, 6.627, 9.206], [1.384, 4.045, 10.274], [2.988, 1.819, 9.584], [8.818, 0.462, 3.992], [2.2, 9.428, 6.595], [10.027, 1.355, 1.204], [0.602, 3.753, 7.817], [6.392, 5.342, 10.117], [4.409, 6.354, 1.196], [4.56, 7.083, 9.086], [0.815, 4.548, 2.376], [7.862, 6.909, 6.72], [8.043, 2.697, 2.232], [7.41, 0.447, 1.092], [9.869, 3.123, 4.134], [9.531, 9.253, 0.063], [7.033, 9.224, 5.862], [2.764, 1.534, 6.456], [1.06, 8.024, 4.566], [0.549, 6.54, 0.572], [9.002, 2.431, 9.274], [5.216, 9.28, 7.667], [1.088, 5.188, 4.887], [7.37, 2.787, 4.683], [7.463, 0.061, 8.3], [4.789, 8.659, 2.58]], "Si": [[3.103, 0.47, 0.175], [6.437, 10.134, 7.054], [4.623, 7.061, 2.654], [2.382, 0.278, 5.563], [4.841, 5.821, 10.104], [8.306, 3.54, 3.621], [0.495, 4.977, 0.845], [0.184, 10.222, 1.09], [0.976, 3.951, 3.846], [4.949, 8.646, 9.136], [8.836, 5.996, 7.633], [9.457, 3.104, 7.878], [7.598, 6.557, 3.095], [8.178, 8.128, 5.686], [5.955, 1.953, 4.921]], "Ti": [[7.71, 9.841, 10.01], [1.029, 8.096, 6.752], [2.589, 3.489, 8.986]]}}, "run_times": ["a learned potential's quench at 7 K/ps in LAMMPS, 4 melts to a run, 4 runs (401 atoms): 2,670 to 2,719 s each on 4 vCPUs (Intel Xeon).", "a learned potential's quench of 6 small cells in LAMMPS (81 atoms): 213 s on 4 vCPUs (AMD EPYC).", "r²SCAN relaxation, 6 runs (76 to 81 atoms): 21 to 84 s each on 16 vCPUs (AMD EPYC, Intel Xeon).", "r²SCAN single point, 6 runs (76 to 81 atoms): 6 to 17 s each on 16 vCPUs (AMD EPYC, Intel Xeon).", "HSE06 single point, 6 runs (76 to 81 atoms): 15 to 33 s each on 16 vCPUs (AMD EPYC, Intel Xeon)."]}